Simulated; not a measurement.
{"material": "P6/mmm AlB₂(0001) on P-43m Cu₃VSe₄(110)", "family": "metals on semiconductors and insulators", "design": {"substrate": "Cu3VSe4", "film": "AlB2", "fit": 1}, "method": "One abrupt interface between two stoichiometric slabs in vacuum, at 0 K, with the film strained to the substrate. Indices are on the axes of each space group's standard setting. Each crystal was relaxed beforehand in r²SCAN+rVV10 in VASP. The learned potential PET-MAD ranked its faces and endings, and with D3 chose the arrangement, and but for magnetic metals and some other magnets set the film's thinning and inner displacements and each slab's far face, which DFT holds as they are. r²SCAN+rVV10 in our DFT code (PAW, 480 eV, dipole correction) relaxed up to 6 Å on each side of the interface, and the same atoms of each slab alone, for up to three pairs of endings. The values are those of the pair with the highest work of separation less the cost of its two cuts, which is the potential's less what the bare slabs gain in DFT. Band edges are those of the unstrained bulk crystals in HSE06, plus any spin–orbit shift from r²SCAN in VASP, lined up by the atoms' potentials in each slab's middle, and followed to the interface along any field there.", "check_against_measurements": {"summary": "The barriers were compared with published measurements on 249 pairs, whatever face was measured and with a pair's two barriers related by its measured gap, and were 0.45 eV off for electrons and 0.53 for holes (root mean square), with the largest misses on wide gaps. Their differences between two substrates under one metal beat predicting none, though for electrons only narrowly without the gaps of over 5 eV, but those between two metals on one substrate didn't: they were 0.44 eV off against 0.38, though 70% of those measured at 0.2 eV or more had the right sign. The works were compared with those of 62 pairs, mostly from liquid drops on ceramics or glass and then raised by 28% (the median by which the solid metals' calculated surface energies exceed their liquids' measured surface tensions), and were 0.76 J/m² too high on average, most of all on nitrides, SiC and diamond, and their differences were worse than predicting none (1.04 against 0.54 J/m²). The dipole is unchecked. Where two metals' barriers were calculated to differ by 0.65 eV or more, the measured difference was typically a third of that, so a ranking of metals is the calculation's, and may not hold in real contacts. The 25 electron barriers that were calculated at 0.6 eV or less, with 1.5 eV or more for holes, were 0.5 eV too low on average. About a fifth of the library was added after this comparison: most of its magnets, ordered alloys and semimetals, every crystal of over 24 atoms, and those with Pr, Nd or a noble gas. Eleven electron barriers with those metals, seven of them Cr's, were then 0.77 eV off, or 0.43 without Cr on BN, which was 2.2 eV too low. Three more were stopped unfinished.", "properties": {"electron barrier": {"bar": "missed, with an error in a change of substrate of 0.63 eV, against a bar of 0.40 and 1.31 for predicting no change", "least_change_taken_as_resolved": "0.65 eV"}, "hole barrier": {"bar": "missed, with an error in a change of substrate of 0.80 eV, against a bar of 0.40 and 1.71 for predicting no change", "least_change_taken_as_resolved": "0.8 eV"}}, "failed": {"a barrier's change between two metals on one substrate": "an error of 0.44 eV, against a bar of 0.40 and 0.38 for predicting no change", "work of separation": "an error in a change of 1.04 J/m², against a bar of 0.45 and 0.54 for predicting no change"}}, "warnings": ["Nothing tests how far the two crystals would react in time, or whether this interface could be grown. Other faces, endings or oxygen contents can give very different values."], "caution": "Some of these results are doubtful; see the notes after them.", "substrate": {"formula": "Cu3VSe4", "space_group": "P-43m", "lattice_lengths_A": [5.546, 5.546, 5.546], "face": "(110)", "cells_in_the_ending": 1, "outer_planes_before_relaxing": "CuSe, CuVSe₂ at 2.0 Å (the cut goes through a plane of Cu₂Se₂, and leaves it partly filled, with CuSe)", "on_the_relaxed_bare_face": "each element's outermost atom lies at a depth of 0.0 Å for Se, 1.8 Å for V and 1.8 Å for Cu", "hse06_gap_eV": 1.7, "r2scan_rvv10_gap_without_spin_orbit_coupling_eV": 0.99, "spin_orbit_coupling_included": true, "bare_ionisation_energy_eV": 6.44, "bare_electron_affinity_eV": 4.75}, "film": {"formula": "AlB2", "space_group": "P6/mmm", "lattice_lengths_A": [2.988, 2.988, 3.265], "face": "(0001)", "cells_in_the_ending": 1, "outer_planes_before_relaxing": "B₂, Al at 1.6 Å", "on_the_relaxed_bare_face": "each element's outermost atom lies at a depth of 0.0 Å for B and 1.5 Å for Al", "note": "The lattice lengths are the unstrained crystal's, and the bare levels the strained film's.", "bare_work_function_eV": 6.0}, "fit": "11 cells of AlB₂(0001) on 2 of Cu₃VSe₄(110), with [5-4-10] along [1-10], in 87.0 Å² and 228 atoms; the film is strained by +4.4% and −2.1% in the plane and +0.2% along its normal", "values": {"electron_barrier_eV": 0.89, "hole_barrier_eV": 0.8, "work_of_separation_J_per_m2": 0.75, "shortest_distance_across_A": 2.1, "interface_dipole_eV": 0.36}, "standard_errors": {"work_of_separation_J_per_m2": 0.01, "electron_barrier_eV": 0.17, "hole_barrier_eV": 0.17, "interface_dipole_eV": 0.58, "shortest_distance_across_A": 0.13}, "definitions": {"electron_barrier_eV": "The substrate's conduction edge less the Fermi level.", "hole_barrier_eV": "The Fermi level less the substrate's valence edge.", "work_of_separation_J_per_m2": "The energy to part the interface into two relaxed slabs, with the film still strained.", "shortest_distance_across_A": "The shortest distance between an atom of the substrate and one of the film.", "interface_dipole_eV": "How far joining raises the film's levels against the substrate's, from where a common vacuum level puts them.", "standard_errors": "Rough allowances for tied endings, a field in a slab, charge in r²SCAN's bands or a semimetal's gap on the k-mesh. They aren't statistical, and leave out the method's own error."}, "search": ["the learned potential PET-MAD, with D3's dispersion, relaxed 32 placings of 2 pairs of endings, and has a work of separation of 0.78 J/m² for this one", "Cu₃VSe₄ ends, before relaxing and in one cell of its face, in CuSe, CuVSe₂ at 2.0 Å (the cut goes through a plane of Cu₂Se₂, and leaves it partly filled, with CuSe)", "AlB₂ ends, before relaxing and in one cell of its face, in B₂, Al at 1.6 Å"], "other_endings": ["in the same DFT with AlB₂ ending in Al, B₂ at 1.6 Å, which ranks 0.02 J/m² behind: electron barrier 0.56 eV, hole barrier 1.13 eV, dipole −0.79 eV and work of separation 0.77 J/m², with a bare work function of 4.52 eV for AlB₂ and Al–Cu nearest across (its joined cell's furthest atom, of Cu, moved 1.83 Å; less sure, for a rearranged joined cell, a rearranged bare slab and the start of a reaction or of mixing)", "another pair of endings ties with the first, in this ranking or in the potential's alone, so its values could have come first"], "bonding": "shortest distance across 2.10 Å (B–Se, the film's atom first); contacts within 1.17 times their covalent radii and 0.7 Å of both atoms' shortest: B–Se 3.4 per nm² at 2.10–2.28 Å, B–Cu 11.5 per nm² at 2.11–2.43 Å", "structure": {"cell_A": [[0.0, 7.844, 0.0], [-11.093, 0.0, 0.0], [0.0, 0.0, 50.4]], "symbols": "Cu Se Cu V Se Se Se Cu Cu Se Cu V Se Se Se Cu Cu Se Cu V Se Se Se Cu Cu Se Cu V Se Se Se Cu Cu Se Cu V Se Se Se Cu Cu Se Cu V Se Se Se Cu Cu Se Cu V Se Se Se Cu Cu Se Cu V Se Se Se Cu Cu Se Cu V Se Se Se Cu Cu Se Cu V Se Se Se Cu Cu Se Cu V Se Se Se Cu Cu Se Cu V Se Se Se Cu Al B B Al B B Al B B Al B B Al B B Al B B Al B B Al B B Al B B Al B B Al B B Al B B Al B B Al B B Al B B Al B B Al B B Al B B Al B B Al B B Al B B Al B B Al B B Al B B Al B B Al B B Al B B Al B B Al B B Al B B Al B B Al B B Al B B Al B B Al B B Al B B Al B B Al B B Al B B Al B B Al B B Al B B Al B B Al B B", "substrate_atoms": 96, "positions_from_the_learned_potential_A": [[-2.46, 2.01, 7.27], [-1.44, 0.02, 6.81], [-5.55, 0.0, 8.72], [-2.79, 7.82, 8.75], [-4.17, 1.98, 8.8], [-4.08, 5.95, 8.67], [-1.42, 7.82, 10.66], [-2.81, 5.87, 10.69], [-2.75, 1.95, 10.72], [-1.42, 3.93, 10.75], [-5.55, 3.92, 12.67], [-2.77, 3.92, 12.67], [-4.13, 5.84, 12.67], [-4.13, 2.0, 12.67], [-1.42, 3.92, 14.59], [-2.77, 1.96, 14.63], [-2.77, 5.88, 14.63], [-1.42, 0.0, 14.67], [-5.55, 0.0, 16.59], [-2.77, 0.0, 16.59], [-4.13, 1.92, 16.59], [-4.13, 5.92, 16.59], [-1.42, 0.0, 18.51], [-2.77, 5.88, 18.55], [-2.77, 1.96, 18.55], [-1.42, 3.92, 18.59], [-5.55, 3.92, 20.51], [-2.77, 3.92, 20.51], [-4.13, 5.84, 20.51], [-4.13, 2.0, 20.51], [-1.42, 3.92, 22.43], [-2.77, 1.96, 22.47], [-2.77, 5.88, 22.47], [-1.42, 0.0, 22.51], [-5.55, 0.0, 24.43], [-2.77, 0.0, 24.43], [-4.13, 1.92, 24.43], [-4.13, 5.92, 24.43], [-1.42, 0.02, 26.35], [-2.81, 5.94, 26.43], [-2.82, 1.95, 26.43], [-1.49, 3.94, 26.33], [-5.42, 3.89, 28.15], [-2.72, 3.94, 28.33], [-4.1, 5.87, 28.46], [-3.96, 2.03, 28.52], [-1.19, 4.27, 29.98], [-3.78, 6.26, 30.82], [-8.0, 2.01, 7.27], [-6.98, 0.02, 6.81], [-0.0, 0.0, 8.72], [-8.33, 7.82, 8.75], [-9.72, 1.98, 8.8], [-9.63, 5.95, 8.67], [-6.97, 7.82, 10.66], [-8.36, 5.87, 10.69], [-8.3, 1.95, 10.72], [-6.96, 3.93, 10.75], [0.0, 3.92, 12.67], [-8.32, 3.92, 12.67], [-9.68, 5.84, 12.67], [-9.68, 2.0, 12.67], [-6.96, 3.92, 14.59], [-8.32, 1.96, 14.63], [-8.32, 5.88, 14.63], [-6.96, 0.0, 14.67], [0.0, 0.0, 16.59], [-8.32, 0.0, 16.59], [-9.68, 1.92, 16.59], [-9.68, 5.92, 16.59], [-6.96, 0.0, 18.51], [-8.32, 5.88, 18.55], [-8.32, 1.96, 18.55], [-6.96, 3.92, 18.59], [0.0, 3.92, 20.51], [-8.32, 3.92, 20.51], [-9.68, 5.84, 20.51], [-9.68, 2.0, 20.51], [-6.96, 3.92, 22.43], [-8.32, 1.96, 22.47], [-8.32, 5.88, 22.47], [-6.96, 0.0, 22.51], [0.0, 0.0, 24.43], [-8.32, 0.0, 24.43], [-9.68, 1.92, 24.43], [-9.68, 5.92, 24.43], [-6.95, 7.83, 26.34], [-8.27, 5.86, 26.36], [-8.32, 1.93, 26.38], [-6.93, 3.88, 26.33], [-11.0, 3.83, 28.06], [-8.31, 3.86, 28.24], [-9.63, 5.8, 28.33], [-9.58, 1.96, 28.38], [-6.89, 3.79, 30.05], [-8.87, 5.28, 30.54], [-4.7, 1.22, 43.59], [-4.36, 2.88, 41.83], [-3.02, 1.69, 41.83], [-4.69, 1.22, 40.23], [-4.35, 2.87, 38.61], [-3.01, 1.69, 38.61], [-4.69, 1.21, 36.97], [-4.34, 2.87, 35.38], [-3.0, 1.69, 35.37], [-4.65, 1.2, 33.67], [-4.33, 2.87, 32.16], [-2.99, 1.7, 32.13], [-2.68, 3.36, 43.59], [-2.35, 5.01, 41.83], [-1.0, 3.83, 41.83], [-2.67, 3.35, 40.23], [-2.33, 5.01, 38.61], [-0.99, 3.83, 38.61], [-2.67, 3.35, 36.97], [-2.33, 5.01, 35.33], [-0.98, 3.83, 35.3], [-2.66, 3.35, 33.62], [-2.38, 5.05, 32.17], [-0.98, 3.8, 32.01], [-3.69, 6.21, 43.59], [-3.35, 0.02, 41.83], [-2.01, 6.69, 41.83], [-3.68, 6.21, 40.23], [-3.34, 0.02, 38.61], [-2.0, 6.68, 38.61], [-3.68, 6.2, 36.97], [-3.33, 0.02, 35.38], [-1.99, 6.68, 35.37], [-3.7, 6.23, 33.73], [-3.35, 0.04, 32.14], [-2.01, 6.7, 32.14], [-10.75, 2.65, 43.59], [-10.41, 4.3, 41.83], [-9.07, 3.12, 41.83], [-10.74, 2.64, 40.23], [-10.4, 4.3, 38.61], [-9.06, 3.12, 38.61], [-10.74, 2.64, 36.97], [-10.39, 4.29, 35.35], [-9.05, 3.11, 35.37], [-10.72, 2.61, 33.65], [-10.35, 4.3, 32.16], [-9.07, 3.12, 32.17], [-0.67, 5.5, 43.59], [-0.33, 7.15, 41.83], [-10.08, 5.97, 41.83], [-0.65, 5.49, 40.23], [-0.32, 7.15, 38.61], [-10.07, 5.97, 38.61], [-0.65, 5.49, 36.97], [-0.31, 7.14, 35.35], [-10.06, 5.97, 35.36], [-0.66, 5.49, 33.59], [-0.33, 7.17, 32.11], [-10.07, 5.99, 32.14], [-1.68, 0.51, 43.59], [-1.34, 2.16, 41.83], [-11.09, 0.98, 41.83], [-1.66, 0.5, 40.23], [-1.32, 2.16, 38.61], [-11.08, 0.98, 38.61], [-1.66, 0.5, 36.97], [-1.32, 2.15, 35.35], [-11.07, 0.97, 35.38], [-1.65, 0.49, 33.65], [-1.33, 2.12, 32.14], [-11.07, 0.97, 32.12], [-7.73, 1.93, 43.59], [-7.39, 3.59, 41.83], [-6.04, 2.41, 41.83], [-7.71, 1.93, 40.23], [-7.38, 3.58, 38.61], [-6.03, 2.4, 38.61], [-7.71, 1.93, 36.97], [-7.37, 3.58, 35.33], [-6.02, 2.4, 35.35], [-7.7, 1.91, 33.64], [-7.37, 3.58, 32.15], [-5.97, 2.37, 32.19], [-8.74, 4.79, 43.59], [-8.4, 6.44, 41.83], [-7.05, 5.26, 41.83], [-8.72, 4.78, 40.23], [-8.38, 6.43, 38.61], [-7.04, 5.26, 38.61], [-8.72, 4.78, 36.97], [-8.38, 6.44, 35.38], [-7.03, 5.26, 35.33], [-8.74, 4.81, 33.7], [-8.37, 6.48, 32.19], [-7.05, 5.29, 32.19], [-9.74, 7.64, 43.59], [-9.4, 1.45, 41.83], [-8.06, 0.27, 41.83], [-9.73, 7.63, 40.23], [-9.39, 1.44, 38.61], [-8.05, 0.27, 38.61], [-9.73, 7.63, 36.97], [-9.39, 1.44, 35.37], [-8.04, 0.27, 35.36], [-9.74, 7.64, 33.64], [-9.39, 1.46, 32.13], [-8.04, 0.3, 32.13], [-5.71, 4.07, 43.59], [-5.37, 5.73, 41.83], [-4.03, 4.55, 41.83], [-5.7, 4.07, 40.23], [-5.36, 5.72, 38.61], [-4.02, 4.54, 38.61], [-5.7, 4.07, 36.97], [-5.35, 5.72, 35.38], [-4.01, 4.54, 35.38], [-5.67, 4.06, 33.65], [-5.38, 5.74, 32.18], [-4.03, 4.54, 32.17], [-6.72, 6.92, 43.59], [-6.38, 0.74, 41.83], [-5.04, 7.4, 41.83], [-6.71, 6.92, 40.23], [-6.37, 0.73, 38.61], [-5.03, 7.4, 38.61], [-6.71, 6.92, 36.97], [-6.36, 0.73, 35.38], [-5.01, 7.39, 35.38], [-6.71, 6.95, 33.67], [-6.37, 0.74, 32.15], [-5.04, 7.41, 32.15]], "relaxed_positions_A": [[-2.46, 2.01, 7.27], [-1.44, 0.02, 6.81], [-5.55, 0.0, 8.72], [-2.79, 7.82, 8.75], [-4.17, 1.98, 8.8], [-4.08, 5.95, 8.67], [-1.42, 7.82, 10.66], [-2.81, 5.87, 10.69], [-2.75, 1.95, 10.72], [-1.42, 3.93, 10.75], [-5.55, 3.92, 12.67], [-2.77, 3.92, 12.67], [-4.13, 5.84, 12.67], [-4.13, 2.0, 12.67], [-1.42, 3.92, 14.59], [-2.77, 1.96, 14.63], [-2.77, 5.88, 14.63], [-1.42, 0.0, 14.67], [-5.55, 0.0, 16.59], [-2.77, 0.0, 16.59], [-4.13, 1.92, 16.59], [-4.13, 5.92, 16.59], [-1.42, 0.0, 18.51], [-2.77, 5.88, 18.55], [-2.77, 1.96, 18.55], [-1.42, 3.92, 18.59], [-5.55, 3.92, 20.51], [-2.77, 3.92, 20.51], [-4.13, 5.84, 20.51], [-4.13, 2.0, 20.51], [-1.42, 3.92, 22.43], [-2.77, 1.96, 22.47], [-2.77, 5.88, 22.47], [-1.42, 0.0, 22.51], [-5.55, 0.0, 24.43], [-2.77, 0.0, 24.43], [-4.13, 1.92, 24.43], [-4.13, 5.92, 24.43], [-1.41, 0.01, 26.35], [-2.74, 5.89, 26.41], [-2.83, 1.93, 26.42], [-1.45, 3.88, 26.38], [-5.42, 3.97, 28.11], [-2.72, 3.84, 28.38], [-3.96, 5.84, 28.47], [-4.11, 2.01, 28.41], [-1.21, 3.21, 30.08], [-3.69, 6.2, 30.8], [-8.0, 2.01, 7.27], [-6.98, 0.02, 6.81], [-0.0, 0.0, 8.72], [-8.33, 7.82, 8.75], [-9.72, 1.98, 8.8], [-9.63, 5.95, 8.67], [-6.97, 7.82, 10.66], [-8.36, 5.87, 10.69], [-8.3, 1.95, 10.72], [-6.96, 3.93, 10.75], [0.0, 3.92, 12.67], [-8.32, 3.92, 12.67], [-9.68, 5.84, 12.67], [-9.68, 2.0, 12.67], [-6.96, 3.92, 14.59], [-8.32, 1.96, 14.63], [-8.32, 5.88, 14.63], [-6.96, 0.0, 14.67], [0.0, 0.0, 16.59], [-8.32, 0.0, 16.59], [-9.68, 1.92, 16.59], [-9.68, 5.92, 16.59], [-6.96, 0.0, 18.51], [-8.32, 5.88, 18.55], [-8.32, 1.96, 18.55], [-6.96, 3.92, 18.59], [0.0, 3.92, 20.51], [-8.32, 3.92, 20.51], [-9.68, 5.84, 20.51], [-9.68, 2.0, 20.51], [-6.96, 3.92, 22.43], [-8.32, 1.96, 22.47], [-8.32, 5.88, 22.47], [-6.96, 0.0, 22.51], [0.0, 0.0, 24.43], [-8.32, 0.0, 24.43], [-9.68, 1.92, 24.43], [-9.68, 5.92, 24.43], [-6.94, 7.84, 26.35], [-8.33, 5.92, 26.4], [-8.26, 1.96, 26.34], [-6.95, 3.96, 26.31], [-11.01, 3.79, 28.17], [-8.31, 3.89, 28.22], [-9.71, 5.79, 28.38], [-9.5, 1.95, 28.34], [-6.88, 3.88, 30.01], [-8.89, 5.27, 30.55], [-4.7, 1.25, 43.58], [-4.36, 2.9, 41.82], [-3.02, 1.72, 41.82], [-4.68, 1.24, 40.22], [-4.35, 2.9, 38.6], [-3.0, 1.72, 38.6], [-4.68, 1.24, 36.96], [-4.35, 2.9, 35.37], [-3.01, 1.72, 35.35], [-4.67, 1.23, 33.63], [-4.36, 2.89, 32.17], [-3.05, 1.73, 32.16], [-2.68, 3.39, 43.58], [-2.34, 5.04, 41.82], [-1.0, 3.86, 41.82], [-2.67, 3.38, 40.22], [-2.33, 5.04, 38.6], [-0.99, 3.86, 38.6], [-2.67, 3.38, 36.96], [-2.34, 5.04, 35.35], [-0.99, 3.86, 35.3], [-2.7, 3.38, 33.59], [-2.38, 5.08, 32.18], [-1.01, 3.91, 32.05], [-3.69, 6.24, 43.58], [-3.35, 0.05, 41.82], [-2.01, 6.71, 41.82], [-3.68, 6.23, 40.22], [-3.34, 0.04, 38.6], [-2.0, 6.71, 38.6], [-3.68, 6.23, 36.96], [-3.34, 0.05, 35.37], [-2.0, 6.71, 35.37], [-3.7, 6.25, 33.69], [-3.36, 0.06, 32.16], [-2.03, 6.73, 32.15], [-10.75, 2.67, 43.58], [-10.41, 4.33, 41.82], [-9.07, 3.15, 41.82], [-10.74, 2.67, 40.22], [-10.4, 4.32, 38.6], [-9.06, 3.14, 38.6], [-10.74, 2.67, 36.96], [-10.4, 4.32, 35.35], [-9.06, 3.15, 35.36], [-10.74, 2.66, 33.59], [-10.37, 4.35, 32.16], [-9.1, 3.16, 32.18], [-0.66, 5.53, 43.58], [-0.32, 7.18, 41.82], [-10.07, 6.0, 41.82], [-0.65, 5.52, 40.22], [-0.31, 7.17, 38.6], [-10.06, 6.0, 38.6], [-0.65, 5.52, 36.96], [-0.32, 7.18, 35.35], [-10.06, 6.0, 35.36], [-0.68, 5.56, 33.59], [-0.33, 7.2, 32.14], [-10.09, 6.03, 32.16], [-1.67, 0.53, 43.58], [-1.33, 2.19, 41.82], [-11.08, 1.01, 41.82], [-1.66, 0.53, 40.22], [-1.32, 2.18, 38.6], [-11.07, 1.01, 38.6], [-1.66, 0.53, 36.96], [-1.33, 2.19, 35.32], [-11.07, 1.0, 35.36], [-1.68, 0.52, 33.61], [-1.36, 2.16, 32.09], [-11.09, 1.0, 32.15], [-7.72, 1.96, 43.58], [-7.38, 3.62, 41.82], [-6.04, 2.43, 41.82], [-7.71, 1.96, 40.22], [-7.37, 3.61, 38.6], [-6.03, 2.43, 38.6], [-7.71, 1.95, 36.96], [-7.38, 3.61, 35.33], [-6.03, 2.43, 35.36], [-7.73, 1.93, 33.62], [-7.39, 3.61, 32.15], [-6.02, 2.41, 32.22], [-8.73, 4.81, 43.58], [-8.39, 6.47, 41.82], [-7.05, 5.29, 41.82], [-8.72, 4.81, 40.22], [-8.38, 6.46, 38.6], [-7.04, 5.28, 38.6], [-8.72, 4.81, 36.96], [-8.38, 6.47, 35.37], [-7.04, 5.29, 35.33], [-8.77, 4.84, 33.68], [-8.38, 6.51, 32.19], [-7.08, 5.33, 32.17], [-9.74, 7.66, 43.58], [-9.4, 1.48, 41.82], [-8.06, 0.3, 41.82], [-9.73, 7.66, 40.22], [-9.39, 1.47, 38.6], [-8.05, 0.29, 38.6], [-9.73, 7.66, 36.96], [-9.4, 1.47, 35.37], [-8.05, 0.29, 35.35], [-9.76, 7.69, 33.61], [-9.4, 1.49, 32.15], [-8.06, 0.33, 32.15], [-5.71, 4.1, 43.58], [-5.37, 5.75, 41.82], [-4.02, 4.57, 41.82], [-5.69, 4.09, 40.22], [-5.35, 5.75, 38.6], [-4.01, 4.57, 38.6], [-5.69, 4.09, 36.96], [-5.36, 5.75, 35.38], [-4.02, 4.57, 35.38], [-5.67, 4.09, 33.63], [-5.37, 5.76, 32.19], [-4.05, 4.57, 32.18], [-6.71, 6.95, 43.58], [-6.38, 0.76, 41.82], [-5.03, 7.43, 41.82], [-6.7, 6.95, 40.22], [-6.36, 0.76, 38.6], [-5.02, 7.42, 38.6], [-6.7, 6.94, 36.96], [-6.37, 0.76, 35.37], [-5.02, 7.42, 35.38], [-6.7, 6.98, 33.63], [-6.37, 0.77, 32.17], [-5.05, 7.43, 32.16]], "largest_force_eV_per_A": 0.056}, "notes_on_the_results": {"known_limit": "No atom of Cu₃VSe₄ moved so far in the joined cell, so that slab may have rearranged differently there, or not at all. Against measurements of liquid metals on crystals with a gap, this method's works of separation did worse than predicting no change. They are those of ideal, clean faces, and can be many times the measured ones, above all on diamond, SiC and nitrides.", "warnings": ["Cu₃VSe₄'s bare levels, and so the dipole, are those of its partly filled plane, and may be far from a real surface's. So may the line-up, where the crystals hardly bond.", "The crystals have begun to react or mix, and the values include that. These atoms have lost at least half of their shortest bonds to their own crystal, and are bonded to the other: 1 Cu of Cu₃VSe₄ (from Se to B).", "Alone, the slab of Cu₃VSe₄ has rearranged, moving an atom of Cu by 3.9 Å, much as in the joined cell. Its bare levels are that slab's, and the work is measured against it."]}, "run_times": ["structure search with the learned potential PET-MAD and D3 (228 atoms): 677 s on 16 vCPUs (AMD EPYC).", "r²SCAN+rVV10 potentials and edges of a bulk crystal in our DFT code (8 atoms): 6 s on 16 vCPUs (Intel Xeon).", "HSE06 band edges of a bulk crystal in our DFT code (8 atoms): 11 s on 16 vCPUs (Intel Xeon).", "r²SCAN+rVV10 relaxation of a slab in our DFT code, 5 runs (96 to 228 atoms): 50 to 1,670 s each on 16 vCPUs (AMD EPYC, Intel Xeon).", "r²SCAN+rVV10 single point of a slab in our DFT code, 5 runs (96 to 228 atoms): 60 to 798 s each on 16 vCPUs (AMD EPYC)."]}